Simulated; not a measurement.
{"property": "nucleation of a metal on a surface: a small cluster, flat against heaped", "metal": "Au", "atoms": 4, "substrate": "TiN(111), with a full layer of NH in the places of the next N", "series": ["Au clusters on TiN(111), with a full layer of NH in the places of the next N, by the number of atoms", "Clusters of 4 atoms on TiN(111), with a full layer of NH in the places of the next N, by the metal", "Clusters of 4 Au atoms, by the substrate"], "slab": "The slab was cut from the bulk crystal, with 7 atomic layers, of which 4 are Ti. The lowest 3 are held at the bulk's places. A held layer of O covers its back. Its cell has 120 atoms. The full, ordered layer is an idealised ending.", "method": "Plane-wave PAW DFT, with a dipole correction, a 3×3 k-mesh and 0.15 eV of Gaussian smearing, from which the energies are extrapolated to none. r²SCAN+rVV10 (cutoff 570 eV) chose the structures. RPBE (510 eV) and PBEsol (510 eV) relaxed those again wherever they give a value, with no wider search. All are on r²SCAN+rVV10's lattice. In the DFT code each final energy had a search for lower electronic states with collinear spins, which doesn't try every magnetic order. There is no spin–orbit, zero-point or thermal term, and no vibrations were calculated. The free atom is in each method's lowest state, which needn't be the real atom's.", "search": "The learned potentials PET-MAD-S v1.6.0 and PET-OMat-S v1.0.0 (with D3) and a third one relaxed 470 random, grown and altered starts, and any that split or came within 4.3 Å of its periodic image was dropped. r²SCAN+rVV10 at 450 eV on a 2×2 k-mesh shifted off Γ began to relax 17 of their low structures, and went on with 8, of which 4 had the full settings. A potential also chose some of the relaxations' steps, but every structure here ends on DFT's own forces (at most 0.06 eV/Å, or 0.08 in the other relaxed methods).", "definitions": "A cluster is heaped if an atom sits on top of others, or stands over 1.2 Å above one and clearly further from the slab, so an upright one counts. Any other is called flat, and can be tilted, puckered or even three-dimensional. Either may be a saddle. One under which a bond of the slab has parted counts apart, as reacted. Reactions, alloying and defects weren't searched for. But for their difference, the energies are of the lower of flat and heaped, and a positive binding is a gain.", "known_errors": "This method missed our own marks against measurements. In r²SCAN+rVV10, dimers' binding on metals had a median error of 47% (0.09 eV; always guessing the measured median gives 34%), too strong in 6 of 14, with the right sign in 10 of 11 changes over 0.1 eV. Lone atoms' binding, nearly all on metals, had a median error of 26% (0.53 eV; always guessing the measured median gives 15%), too strong in 21 of 26, with the right sign in 48 of 62 changes over 0.1 eV. Whether the flat cluster of six is the lower gave the observed wetting in 50 of 59 pairs, and wrongly said 'wets' in 9 and 'does not wet' in 0, while guessing that metals alone are wetted gets 50. No nitride, silica or passivated face was among these. A search of twice the effort from another seed, on 25 random pairs of this sort, ended over 0.1 eV lower for 8 of 129 structures and as much higher for 1 (by at most 1.2 eV, or 11% of that one's binding against free atoms). It found 6 forms that the first hadn't, and missed 3. With a denser mesh (and a metal one layer thicker) or a wider sheet, the binding per atom of 12 clusters of four against free atoms moved by at most 0.09 eV (2%). Heaped less flat moved by at most 0.11 eV (10% of its mean size), but for one case whose new search missed the lowest heap, by 2.0 eV.", "doubts": ["Some of these results are doubtful; see the notes after them."], "energies_eV": {"heaped less flat, for the whole cluster (positive if flat is lower)": {"r²SCAN+rVV10": -0.11, "PBEsol": -0.21}, "binding per atom, against lone adatoms": {"r²SCAN+rVV10": 0.59, "RPBE": 0.43, "PBEsol": 0.57}, "binding of the last atom, against a lone adatom": {"r²SCAN+rVV10": 0.6, "RPBE": 0.24, "PBEsol": 0.71}, "energy per atom over the bulk metal": {"r²SCAN+rVV10": 1.52, "RPBE": 0.89, "PBEsol": 1.44}, "binding per atom, against free atoms": {"r²SCAN+rVV10": 2.3, "RPBE": 1.56, "PBEsol": 2.29}, "binding against two clusters, of 2 and 2 atoms": {"r²SCAN+rVV10": 1.09, "RPBE": 0.93, "PBEsol": 0.94}}, "agreement_on_the_sign": {"heaped less flat, for the whole cluster (positive if flat is lower)": "all 2 methods agree", "binding per atom, against lone adatoms": "all 3 methods agree"}, "changes_of_form": ["In RPBE the flat cluster came too near its periodic image."], "structures_in_r²SCAN+rVV10": {"surface_cell_ang": [[10.35, 0.0], [-5.17, 8.96]], "flat": {"shape": "a line", "raised_atoms": 0, "distances_between_neighbours_ang": [2.56, 2.6, 2.6], "each_atom's_nearest_in_the_slab_ang": ["H 2.15, H 2.40", "H 2.15", "H 2.17", "H 2.18, H 2.33"], "heights_over_the_clean_slab's_highest_atom_but_H_ang": [2.87, 2.89, 2.89, 2.86], "largest_move_of_a_slab_atom_but_H_ang": 0.05, "bader_charge_e": -0.95, "atoms'_Hirshfeld_moments_muB": [0.0, 0.0, 0.0, 0.0], "moment_of_the_cell_muB": 0.0, "work_function_eV": 5.57, "binding_within_the_cluster_lifted_off_and_frozen_eV": 5.64, "binding_of_that_frozen_cluster_to_the_slab_eV": 3.46, "distance_to_its_periodic_image_ang": 5.3, "atoms_from_its_middle_ang": ["Au -3.34 -1.96 -0.01", "Au -1.11 -0.65 0.01", "Au 1.11 0.64 0.01", "Au 3.34 1.97 -0.02"], "nearest_slab_atoms_ang": ["H -3.22 -3.05 -1.85", "H -0.71 -1.60 -1.87", "H 1.81 -0.15 -1.87", "H 4.31 1.30 -1.86", "H 2.06 2.59 -1.86", "H -3.20 -0.45 -1.86", "H -0.56 1.05 -1.87", "H -5.73 -1.73 -1.85", "H 4.43 4.15 -1.85", "N -0.66 -1.77 -2.91", "N -3.25 -3.26 -2.90", "N 1.93 -0.28 -2.91", "N 4.51 1.22 -2.89", "N 1.93 2.69 -2.89", "N -3.23 -0.29 -2.89"]}, "heaped": {"shape": "planar", "raised_atoms": 2, "distances_between_neighbours_ang": [2.53, 2.56, 2.61, 2.73], "each_atom's_nearest_in_the_slab_ang": ["H 3.42", "N 2.09, H 2.34", "H 2.66, H 2.73", "H 2.41, H 2.46"], "heights_over_the_clean_slab's_highest_atom_but_H_ang": [4.07, 1.95, 3.25, 3.01], "largest_move_of_a_slab_atom_but_H_ang": 0.15, "bader_charge_e": -0.26, "atoms'_Hirshfeld_moments_muB": [0.0, 0.0, 0.0, 0.0], "moment_of_the_cell_muB": 0.0, "work_function_eV": 4.16, "binding_within_the_cluster_lifted_off_and_frozen_eV": 6.69, "binding_of_that_frozen_cluster_to_the_slab_eV": 2.52, "distance_to_its_periodic_image_ang": 5.8, "atoms_from_its_middle_ang": ["Au -0.87 1.80 1.00", "Au 0.57 1.78 -1.12", "Au -0.06 -0.55 0.18", "Au 0.36 -3.03 -0.06"], "nearest_slab_atoms_ang": ["N 1.59 2.00 -2.93", "H 2.45 2.24 -2.42", "H 1.44 -3.83 -2.06", "H -1.16 0.33 -2.08", "H -0.94 -2.48 -2.06", "H -1.11 3.57 -2.04", "H 1.44 -1.00 -2.06", "N -1.09 0.49 -3.09", "Ti -0.19 2.02 -4.06", "N -1.07 3.53 -3.06", "H -1.01 -5.30 -2.06", "N 1.52 -3.96 -3.07", "N -1.06 -2.47 -3.08"]}}, "lone_adatom": {"binding_against_the_free_atom_eV": {"r²SCAN+rVV10": 1.71, "RPBE": 1.13, "PBEsol": 1.72}, "in_r²SCAN+rVV10": {"each_atom's_nearest_in_the_slab_ang": ["H 2.22, H 2.22, H 2.22"], "heights_over_the_clean_slab's_highest_atom_but_H_ang": [2.69], "largest_move_of_a_slab_atom_but_H_ang": 0.05, "bader_charge_e": -0.55, "atoms'_Hirshfeld_moments_muB": [0.0], "moment_of_the_cell_muB": 0.0, "work_function_eV": 4.43}}, "free_atom's_unpaired_electrons": {"r²SCAN+rVV10": 1.0, "RPBE": 1.0, "PBEsol": 1.0}, "bulk_metal_cohesive_energy_eV": {"r²SCAN+rVV10": 3.82, "RPBE": 2.46, "PBEsol": 3.73}, "clean_slab_in_r²SCAN+rVV10": {"work_function_eV": 2.51}, "other_runs": "Those of the lone adatom, the clean slab and the other references are in this pair's record of two atoms, and each smaller cluster's in its own.", "notes_on_the_results": {"doubts": ["The lone adatom is only metastable. A separate search found one that stretches or opens a bond of the surface, and is more strongly bound by 0.83 eV in r²SCAN+rVV10 (33% of its binding) and 0.43 eV in RPBE (27% of its binding).", "With 4 Au a learned potential gave a lower structure that came too near its periodic image, such as an endless chain, so a larger cell may hold a lower and longer shape."]}, "run_times": ["relaxations with a learned potential, and not DFT, 5 runs (124 atoms): 1 to 19 s each on one shared H100.", "search for a cluster's structures on the learned potential PET-MAD-S v1.6.0 (124 atoms): 693 s on 8 vCPUs (AMD EPYC).", "search for a cluster's structures on the learned potential PET-OMat-S v1.0.0 (124 atoms): 520 s on 8 vCPUs (AMD EPYC).", "r²SCAN+rVV10 points of a first look at a cluster, in the DFT code, 6 runs (124 atoms): 129 to 200 s each on 8 vCPUs (AMD EPYC 9755).", "r²SCAN+rVV10 points of a first look at a cluster (first steps chosen on PET-MAD-S v1.6.0, corrected to them), in the DFT code, 5 runs (124 atoms): 117 to 289 s each on 8 vCPUs (AMD EPYC 9755).", "r²SCAN+rVV10 points of a first look at a cluster (first steps chosen on PET-OMat-S v1.0.0, corrected to them), in the DFT code, 6 runs (124 atoms): 131 to 210 s each on 8 vCPUs (AMD EPYC 9755).", "r²SCAN+rVV10 points that relax a cluster (first steps chosen on PET-OMat-S v1.0.0, corrected to them), in the DFT code, 2 runs (124 atoms): 161 s each on 8 vCPUs (AMD EPYC 9755, Intel Xeon).", "r²SCAN+rVV10 points that relax a cluster, with the search for lower states (first steps chosen on PET-MAD-S v1.6.0, corrected to them), in the DFT code, 2 runs (124 atoms): 627 to 1,077 s each on 32 vCPUs (AMD EPYC 9755, Intel Xeon).", "r²SCAN+rVV10 points that relax a cluster, with the search for lower states (first steps chosen on PET-OMat-S v1.0.0, corrected to them), in the DFT code, 2 runs (124 atoms): 992 to 1,096 s each on 32 vCPUs (AMD EPYC 9755).", "RPBE points that relax a cluster, with the search for lower states (first steps chosen on PET-MAD-S v1.6.0, corrected to them), in the DFT code (124 atoms): 1,092 s on 32 vCPUs (AMD EPYC 9755).", "PBEsol points that relax a cluster, with the search for lower states (first steps chosen on PET-MAD-S v1.6.0, corrected to them), in the DFT code (124 atoms): 395 s on 32 vCPUs (Intel Xeon).", "r²SCAN+rVV10 single points of a cluster lifted off its slab, with the search for lower states, in the DFT code, 2 runs (4 atoms): 129 to 154 s each on 8 vCPUs (AMD EPYC 9755).", "RPBE points that relax a cluster, with the search for lower states (first steps chosen on PET-OMat-S v1.0.0, corrected to them), in the DFT code (124 atoms): 573 s on 32 vCPUs (Intel Xeon).", "PBEsol points that relax a cluster, with the search for lower states (first steps chosen on PET-OMat-S v1.0.0, corrected to them), in the DFT code (124 atoms): 272 s on 32 vCPUs (Intel Xeon)."]}